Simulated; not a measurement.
{"subject": "a clean grain boundary", "material": "Al3Sc (L12)", "boundary": "Σ11 (332)[1-10] symmetric tilt boundary", "method": "Plane-wave PAW DFT in our DFT code, at 0 K, without vibrations or spin–orbit coupling. The cell is a periodic bicrystal of 104 atoms, with two equivalent boundaries about 12 Å apart. r²SCAN relaxed its atoms (to 0.01 eV/Å, from a shaken start in place of the program's test for saddles) and its third vector, with the other two held at r²SCAN's bulk lattice. The boundary's energy is the bicrystal's excess over the perfect crystal, on the same k-points in the plane. The work of separation is the energy to part one boundary into two faces in the same repeat, so it has no plastic work and no larger reconstruction. The faces are as the cut leaves them, and may keep part of the boundary. r²SCAN relaxed the faces on a coarser mesh, and their energy is on the bicrystal's. The values in PBEsol and RPBE are single points on r²SCAN's structures, scaled evenly to each method's own bulk volume. The bicrystal's mesh has 48 k-points, a Gaussian smearing of 0.15 eV is extrapolated to none, and the smooth cutoff's middle is 450 eV in r²SCAN, 450 eV in PBEsol and 450 eV in RPBE. The search for lower electronic states was on for these energies.", "search": "Potentials only proposed the structures. 3,595 trials, many with annealing, varied the grains' slide and the boundary's number of atoms, in repeats of up to 2 coincidence cells, at the crystal's own composition. Most ran on the learned potential NEP89, and the learned potential PET-MAD ranked the best. The first two searches, which were independent, ended on the same energy. r²SCAN relaxed 4 candidates, and this is the lowest that ended soundly, or the simplest within 0.003 J/m² plus 0.7% of it. The cut is the weakest that the potential found among 106 flat and wavy ones.", "lab_check": "Our energies of conducting compounds' boundaries have no lab check, as we found no usable measurement.", "our_tests": "These are of samples from all our crystals. Of 62 boundaries searched again, about three times as long and from other seeds, 4 fell by 3 to 5% in energy and no other by over 1%. In 30, grains 1.7 times as thick changed the energy by 1.3% on average (at most 6.5%), and the excess volume by 0.03 Å (10% of its mean). Relaxing 13 again, with no symmetry and the program's own tolerances and test for saddles, left 12 within 0.5%, while one grain of the other transformed. On six, VASP's r²SCAN was within 3% of our DFT code's in the work of separation, and in the energy within 4%, or 0.003 J/m² for a twin of 0.02.", "doubts": ["Its work of separation is an upper bound, as a larger repeat or a further search may find a weaker cut.", "Some of these results are doubtful; see the notes after them."], "geometry": {"relation": "The upper grain is the lower one turned by 180° about the boundary's normal.", "disorientation_deg": 50.5, "lower_grain's_directions": {"x": "[1-10]", "y": "[11-3]"}, "r²SCAN_lattice_constants_A": [4.087, 4.087, 4.087], "in_series": ["symmetric tilt about [1-10], at 129.5° (the tilt angle, which is 0° on (001))", "the misorientation of the (113) twin, on other planes through [1-10], at 90.0° (the plane's inclination to (113))"]}, "boundary_energy_J_m2": {"r²SCAN": 0.91, "PBEsol": 0.887, "RPBE": 0.764}, "work_of_separation_J_m2": {"r²SCAN": 2.03, "PBEsol": 2.18, "RPBE": 1.68}, "agreement": "The methods agree on the sign of the boundary's energy, and span 16% of r²SCAN's value. The methods agree on the sign of the work of separation, and span 25% of r²SCAN's value.", "r²SCAN_form": {"about": "A bond joins unlike atoms within 3.61 Å, so any between like atoms go uncounted. An atom is disturbed if its nearest shells, of twelve or more atoms, lie, as a root mean square, over a tenth of the shortest bond from their places in either grain. A hole's radius is the distance from its middle to the nearest nucleus. Counts are for one boundary.", "excess_volume_A3_per_A2": 0.31, "repeat_in_coincidence_cells": 1, "repeat's_area_A2": 78.3, "the_boundary's_plane_is": "no mirror or glide plane", "disturbed_atoms_per_nm2": 30.6, "net_bonds_missing_per_nm2": 5.1, "bonds_cut_in_separation_per_nm2": 17.9, "shortest_distances_A": {"bicrystal": {"Al–Al": 2.6, "Al–Sc": 2.74, "Sc–Sc": 3.7}, "bulk": {"Al–Al": 2.89, "Al–Sc": 2.89, "Sc–Sc": 4.09}}, "roomiest_hole's_radius_A": {"bicrystal": 2.33, "bulk": 2.04}}, "r²SCAN_sites": {"about": "The 12 most disturbed of the boundary's unlike sites, and then the bulk's.", "columns": ["element", "height_over_the_boundary_A", "in_each_repeat", "bonds", "shortest_bond_A", "mean_bond_A", "voronoi_volume_A3"], "rows": [["Sc", 1.39, 1, 12, 2.89, 3.04, 20.1], ["Al", -2.11, 2, 4, 2.9, 2.94, 18.7], ["Al", 1.53, 1, 4, 2.89, 3.14, 19.7], ["Al", 1.2, 1, 4, 2.81, 2.87, 16.5], ["Sc", 1.27, 1, 12, 2.74, 2.86, 16.6], ["Al", 0.31, 1, 4, 2.83, 2.87, 17.8], ["Al", 1.36, 2, 4, 2.93, 2.95, 17.6], ["Al", -0.99, 2, 3, 2.75, 2.79, 16.3], ["Sc", 0.26, 1, 10, 2.82, 2.88, 18.7], ["Al", -1.62, 1, 5, 2.85, 3.0, 19.3], ["Sc", -1.6, 1, 11, 2.83, 2.98, 20.0], ["Al", 0.85, 2, 3, 2.85, 2.89, 17.6], ["Sc", "bulk", null, 12, 2.89, 2.89, 17.1], ["Al", "bulk", null, 4, 2.89, 2.89, 17.1]]}, "r²SCAN_other_forms": [{"repeat_in_coincidence_cells": 1, "boundary_energy_J_m2": 0.912, "excess_volume_A3_per_A2": 0.35}, {"repeat_in_coincidence_cells": 2, "boundary_energy_J_m2": 0.918, "excess_volume_A3_per_A2": 0.25}], "r²SCAN_structure": {"about": "The relaxed bicrystal, in Cartesian Å. One boundary lies at z = 11.64, and the other at about 0.", "cell": [[5.779, 0.0, 0.0], [0.0, 13.554, 0.0], [0.0, 0.0, 23.274]], "atoms": ["Sc 0.00 7.66 0.26", "Al 2.89 7.83 0.31", "Al 4.37 10.07 0.85", "Al 1.41 10.07 0.85", "Al 0.00 12.46 1.20", "Sc 2.89 12.59 1.27", "Al 4.26 1.62 1.36", "Al 1.52 1.62 1.36", "Sc 0.00 4.13 1.39", "Al 2.89 4.09 1.53", "Al 1.46 6.47 2.36", "Al 4.32 6.47 2.36", "Al 0.00 8.89 2.96", "Sc 2.89 8.91 2.99", "Al 4.34 11.36 3.38", "Al 1.43 11.36 3.38", "Sc 0.00 0.36 3.60", "Al 2.89 0.39 3.66", "Al 4.34 2.89 3.87", "Al 1.44 2.89 3.87", "Al 0.00 5.29 4.47", "Sc 2.89 5.31 4.54", "Al 1.43 7.71 5.13", "Al 4.35 7.71 5.13", "Al 2.89 10.19 5.56", "Sc 0.00 10.16 5.56", "Al 4.34 12.67 5.86", "Al 1.44 12.67 5.86", "Al 0.00 1.63 6.13", "Sc 2.89 1.65 6.14", "Al 1.43 4.10 6.62", "Al 4.35 4.10 6.62", "Al 2.89 6.51 7.34", "Sc 0.00 6.52 7.36", "Al 4.33 8.98 7.79", "Al 1.45 8.98 7.79", "Al 0.00 11.43 8.13", "Sc 2.89 11.46 8.14", "Al 4.35 0.36 8.32", "Al 1.43 0.36 8.32", "Sc 0.00 2.88 8.67", "Al 2.89 2.93 8.72", "Al 1.52 5.20 9.53", "Al 4.25 5.20 9.53", "Al 0.00 8.03 10.02", "Sc 2.89 7.80 10.04", "Al 4.31 10.32 10.51", "Al 1.47 10.32 10.51", "Al 2.89 12.80 10.63", "Sc 0.00 12.79 10.63", "Al 1.50 1.65 10.65", "Al 4.28 1.65 10.65", "Sc 0.00 5.89 11.89", "Al 2.89 5.72 11.95", "Al 1.41 3.48 12.49", "Al 4.37 3.48 12.49", "Al 0.00 1.10 12.84", "Sc 2.89 0.96 12.91", "Al 1.52 11.93 12.99", "Al 4.26 11.93 12.99", "Sc 0.00 9.42 13.03", "Al 2.89 9.47 13.16", "Al 4.32 7.09 13.99", "Al 1.46 7.09 13.99", "Al 0.00 4.66 14.60", "Sc 2.89 4.65 14.63", "Al 1.43 2.19 15.02", "Al 4.34 2.19 15.02", "Sc 0.00 13.19 15.24", "Al 2.89 13.16 15.30", "Al 1.44 10.66 15.51", "Al 4.34 10.66 15.51", "Al 0.00 8.26 16.11", "Sc 2.89 8.24 16.17", "Al 4.35 5.85 16.77", "Al 1.43 5.85 16.77", "Al 2.89 3.36 17.19", "Sc 0.00 3.39 17.20", "Al 1.44 0.88 17.49", "Al 4.34 0.88 17.49", "Al 0.00 11.92 17.77", "Sc 2.89 11.91 17.77", "Al 4.35 9.46 18.25", "Al 1.43 9.46 18.25", "Al 2.89 7.05 18.98", "Sc 0.00 7.03 18.99", "Al 1.45 4.57 19.43", "Al 4.33 4.57 19.43", "Al 0.00 2.12 19.76", "Sc 2.89 2.09 19.77", "Al 1.43 13.19 19.95", "Al 4.35 13.19 19.95", "Sc 0.00 10.67 20.31", "Al 2.89 10.63 20.35", "Al 4.25 8.35 21.16", "Al 1.52 8.35 21.16", "Al 0.00 5.52 21.65", "Sc 2.89 5.75 21.68", "Al 1.47 3.23 22.15", "Al 4.31 3.23 22.15", "Al 2.89 0.75 22.26", "Sc 0.00 0.77 22.27", "Al 4.28 11.90 22.28", "Al 1.50 11.90 22.28"]}, "notes_on_the_results": {"doubts": ["Few or none of the search's random starts led straight to this form, so a lower one may well exist.", "The grains are distorted even in their middles (an atom's neighbours lie up to 0.17 Å from their places), so the two boundaries interact. ", "Its other forms may differ from it only in their grains' thickness."]}, "run_times": ["search for the boundary's low forms, on the learned potential NEP89 (in LAMMPS) and the learned potential PET-MAD, 4 runs: 1,265 to 1,635 s each on 16 vCPUs (AMD EPYC, Intel Xeon).", "r²SCAN relaxation of the bulk, in our DFT code (4 atoms): 14 s on 16 vCPUs (AMD EPYC).", "r²SCAN relaxation of one form of the boundary, with single points of it and of the perfect crystal, in our DFT code, 3 runs (104 to 120 atoms): 153 to 409 s each on 16 vCPUs (AMD EPYC, Intel Xeon).", "r²SCAN relaxation of one form of the boundary, with single points of it and of the perfect crystal, in our DFT code (216 atoms): 391 s on 32 vCPUs (AMD EPYC).", "r²SCAN single points of the bicrystal and the perfect crystal, in our DFT code, 3 runs (104 to 216 atoms): 259 to 704 s each on 32 vCPUs (AMD EPYC).", "search for the weakest cut, on the learned potential PET-MAD (104 atoms): 93 s on 16 vCPUs (AMD EPYC).", "r²SCAN relaxation and single point of the cleaved cell, in our DFT code (104 atoms): 326 s on 32 vCPUs (AMD EPYC).", "PBEsol relaxation of the bulk, in our DFT code (4 atoms): 10 s on 16 vCPUs (AMD EPYC).", "PBEsol single points of the bicrystal and the perfect crystal, in our DFT code (104 atoms): 284 s on 16 vCPUs (AMD EPYC).", "PBEsol single point of the cleaved cell, in our DFT code (104 atoms): 137 s on 32 vCPUs (AMD EPYC).", "RPBE relaxation of the bulk, in our DFT code (4 atoms): 14 s on 16 vCPUs (AMD EPYC).", "RPBE single points of the bicrystal and the perfect crystal, in our DFT code (104 atoms): 276 s on 16 vCPUs (AMD EPYC).", "RPBE single point of the cleaved cell, in our DFT code (104 atoms): 167 s on 32 vCPUs (AMD EPYC)."]}